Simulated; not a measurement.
{"material": "I4/mmm BaO₂(001) on R-3c Ga₂O₃(10-11)", "family": "junctions of semiconductors and insulators", "design": {"substrate": "Ga2O3 R-3c", "film": "BaO2", "fit": 1}, "method": "One abrupt interface between two stoichiometric slabs in vacuum, at 0 K, with the film strained to the substrate. Indices are on the axes of each space group's standard setting. Each crystal was relaxed beforehand in r²SCAN+rVV10 in VASP. The learned potential PET-MAD ranked its faces and endings, and with D3 chose the arrangement, and but for magnetic metals and some other magnets set the film's thinning and inner displacements and each slab's far face, which DFT holds as they are. r²SCAN+rVV10 in our DFT code (PAW, 480 eV, dipole correction) relaxed up to 6 Å on each side of the interface, and the same atoms of each slab alone, for up to three pairs of endings. The values are those of the pair with the highest work of separation less the cost of its two cuts, which is the potential's less what the bare slabs gain in DFT. Band edges are those of the unstrained bulk crystals in HSE06, plus any spin–orbit shift from r²SCAN in VASP, lined up by the atoms' potentials in each slab's middle, and followed to the interface along any field there.", "check_against_measurements": {"summary": "The valence offsets were compared with published measurements on 103 pairs, whatever face was measured, and the conduction offsets on 40, many of them derived from measured gaps. They were 0.91 and 0.93 eV off (root mean square). Half of the valence offsets were within 0.38 eV, but 19 missed by over 1 eV, and the worst by 3.9 eV. Sorted afterwards, those with a face that is said to be made neutral by a partly filled plane, or with a warning of a field, did no better than predicting no change, and those with a gap of over 6 eV were about 1.2 eV off. The work and the dipole are unchecked. About a fifth of the library was added after this comparison: most of its magnets, ordered alloys and semimetals, every crystal of over 24 atoms, and those with Pr, Nd or a noble gas.", "properties": {"valence offset": {"bar": "missed, with a mean error in a change of 0.92 eV, against a bar of 0.35 and 1.76 for predicting no change", "least_change_taken_as_resolved": "0.95 eV"}, "conduction offset": {"bar": "missed, with a mean error in a change of 0.70 eV, against a bar of 0.35 and 1.42 for predicting no change", "least_change_taken_as_resolved": "0.95 eV"}}}, "known_limit": "Our DFT code often warns that a k-mesh, which is shifted off Γ, lacks the crystal's symmetry. For 107 bulk crystals with that warning, the HSE06 gaps were within 0.1 eV of VASP's. Its effect on the slabs is untested.", "warnings": ["Nothing tests how far the two crystals would react in time, or whether this interface could be grown. Other faces, endings or oxygen contents can give very different values."], "substrate": {"formula": "Ga2O3", "space_group": "R-3c", "lattice_lengths_A": [4.985, 4.985, 13.421], "face": "(10-11)", "cells_in_the_ending": 1, "outer_planes_before_relaxing": "O, Ga at 0.4 Å, O at 0.8 Å, Ga at 1.2 Å", "on_the_relaxed_bare_face": "each element's outermost atom lies at a depth of 0.0 Å for O and 0.7 Å for Ga", "hse06_gap_eV": 4.63, "r2scan_rvv10_gap_without_spin_orbit_coupling_eV": 3.53, "spin_orbit_coupling_included": true, "bare_ionisation_energy_eV": 9.11, "bare_electron_affinity_eV": 4.48}, "film": {"formula": "BaO2", "space_group": "I4/mmm", "lattice_lengths_A": [3.79, 3.79, 6.813], "face": "(001)", "cells_in_the_ending": 1, "outer_planes_before_relaxing": "O, Ba at 0.7 Å, O at 1.5 Å", "on_the_relaxed_bare_face": "each element's outermost atom lies at a depth of 0.0 Å for O and 0.8 Å for Ba", "note": "The lattice lengths are the unstrained crystal's, and the bare levels the strained film's.", "hse06_gap_eV": 3.86, "r2scan_rvv10_gap_without_spin_orbit_coupling_eV": 2.68, "spin_orbit_coupling_included": true, "bare_ionisation_energy_eV": 5.53, "bare_electron_affinity_eV": 1.67}, "fit": "5 cells of BaO₂(001) on 3 of Ga₂O₃(10-11), with [110] along [1-10-1], in 70.3 Å² and 225 atoms; the film is strained by +2.6% and −4.7% in the plane and +0.6% along its normal", "values": {"valence_offset_eV": 2.01, "conduction_offset_eV": 1.23, "work_of_separation_J_per_m2": 0.66, "shortest_distance_across_A": 1.94, "interface_dipole_eV": -1.57, "alignment": "staggered (type II), with the lower conduction edge in Ga₂O₃ and the higher valence edge in BaO₂"}, "standard_errors": {}, "definitions": {"valence_offset_eV": "The film's valence edge less the substrate's.", "conduction_offset_eV": "The film's conduction edge less the substrate's.", "work_of_separation_J_per_m2": "The energy to part the interface into two relaxed slabs, with the film still strained.", "shortest_distance_across_A": "The shortest distance between an atom of the substrate and one of the film.", "interface_dipole_eV": "How far joining raises the film's levels against the substrate's, from where a common vacuum level puts them."}, "search": ["the learned potential PET-MAD, with D3's dispersion, relaxed 32 placings, and has a work of separation of 0.72 J/m² for this one", "Ga₂O₃ ends, before relaxing and in one cell of its face, in O, Ga at 0.4 Å, O at 0.8 Å, Ga at 1.2 Å", "BaO₂ ends, before relaxing and in one cell of its face, in O, Ba at 0.7 Å, O at 1.5 Å"], "other_endings": [], "bonding": "shortest distance across 1.94 Å (O–Ga, the film's atom first); contacts within 1.17 times their covalent radii and 0.7 Å of both atoms' shortest: O–Ga 2.8 per nm² at 1.94–2.14 Å, Ba–O 8.5 per nm² at 2.80–3.07 Å, Ba–Ga 1.4 per nm² at 3.58 Å", "structure": {"cell_A": [[2.493, 4.7, 0.0], [-12.464, 4.7, 0.0], [0.0, 0.0, 51.84]], "symbols": "O Ga O Ga O O Ga O Ga O O Ga O Ga O O Ga O Ga O O Ga O Ga O O Ga O Ga O O Ga O Ga O O Ga O Ga O O Ga O Ga O O Ga O Ga O O Ga O Ga O O Ga O Ga O O Ga O Ga O O Ga O Ga O O Ga O Ga O O Ga O Ga O O Ga O Ga O O Ga O Ga O O Ga O Ga O O Ga O Ga O O Ga O Ga O O Ga O Ga O O Ga O Ga O O Ga O Ga O O Ga O Ga O O Ga O Ga O O Ga O Ga O O Ba O O Ba O O Ba O O Ba O O Ba O O Ba O O Ba O O Ba O O Ba O O Ba O O Ba O O Ba O O Ba O O Ba O O Ba O O Ba O O Ba O O Ba O O Ba O O Ba O O Ba O O Ba O O Ba O O Ba O O Ba O O Ba O O Ba O O Ba O O Ba O O Ba O", "substrate_atoms": 135, "positions_from_the_learned_potential_A": [[-8.93, 4.53, 6.57], [-7.42, 3.93, 7.32], [-8.68, 7.26, 7.42], [-4.69, 5.67, 7.78], [-6.52, 5.42, 8.06], [-8.26, 3.15, 8.88], [-7.45, 7.02, 8.98], [-3.9, 5.65, 9.54], [-7.48, 4.29, 10.13], [-8.22, 8.27, 10.32], [-6.7, 6.02, 10.78], [-4.98, 5.3, 11.14], [-8.49, 3.94, 11.66], [-7.48, 7.28, 12.03], [-4.23, 6.54, 12.41], [-10.73, 4.33, 12.85], [-7.48, 3.58, 13.22], [-6.5, 6.94, 13.66], [-4.99, 5.59, 14.09], [-3.25, 4.85, 14.47], [-6.72, 2.64, 14.9], [-7.48, 6.59, 15.28], [-5.97, 5.25, 15.71], [-7.48, 3.9, 16.14], [-6.72, 7.86, 16.52], [-3.25, 5.65, 16.96], [-4.99, 4.91, 17.33], [-8.99, 8.26, 17.77], [-7.48, 6.92, 18.2], [-5.74, 6.17, 18.58], [-9.21, 3.96, 19.01], [-7.48, 3.21, 19.38], [-8.5, 6.56, 19.76], [-4.98, 5.19, 20.27], [-11.7, 4.47, 20.66], [-5.73, 6.9, 21.12], [-7.49, 6.21, 21.27], [-3.91, 4.84, 21.9], [-7.43, 3.46, 22.42], [-8.29, 7.33, 22.56], [-6.51, 5.01, 23.44], [-9.71, 4.72, 23.57], [-6.2, 7.85, 23.97], [-7.46, 6.51, 24.07], [-3.91, 6.02, 24.85], [1.04, 4.53, 6.57], [-9.92, 8.63, 7.32], [-1.2, 2.56, 7.42], [-9.67, 5.67, 7.78], [-11.5, 5.42, 8.06], [-10.76, 7.85, 8.88], [0.03, 2.32, 8.98], [-8.88, 5.65, 9.54], [-9.98, 8.99, 10.13], [-0.74, 3.58, 10.32], [-11.69, 6.02, 10.78], [-9.96, 5.3, 11.14], [1.49, 3.94, 11.66], [0.0, 2.58, 12.03], [-9.21, 6.54, 12.41], [-0.76, 4.33, 12.85], [-9.97, 8.28, 13.22], [0.98, 2.24, 13.66], [-9.97, 5.59, 14.09], [-8.23, 4.85, 14.47], [-9.21, 7.34, 14.9], [0.0, 1.89, 15.28], [-10.95, 5.25, 15.71], [-9.97, 8.6, 16.14], [0.76, 3.16, 16.52], [-8.23, 5.65, 16.96], [-9.97, 4.91, 17.33], [-1.51, 3.56, 17.77], [0.0, 2.22, 18.2], [-10.73, 6.17, 18.58], [0.76, 3.96, 19.01], [-9.97, 7.92, 19.38], [-1.0, 1.87, 19.79], [-9.99, 5.2, 20.26], [-1.71, 4.47, 20.65], [-10.72, 6.92, 21.12], [-0.02, 1.53, 21.36], [-8.89, 4.83, 21.86], [-9.97, 8.18, 22.42], [-0.77, 2.66, 22.66], [-11.54, 5.06, 23.36], [0.22, 4.75, 23.54], [1.32, 3.25, 24.01], [0.08, 1.79, 24.28], [-8.93, 5.79, 24.83], [-3.95, 4.53, 6.57], [-2.44, 3.93, 7.32], [-6.19, 2.56, 7.42], [-2.19, 0.97, 7.78], [-1.53, 5.42, 8.06], [-3.28, 3.15, 8.88], [-4.96, 2.32, 8.98], [-1.4, 0.95, 9.54], [-2.5, 4.29, 10.13], [-5.72, 3.58, 10.32], [-1.72, 6.02, 10.78], [0.01, 5.3, 11.14], [-3.5, 3.94, 11.66], [-4.99, 2.58, 12.03], [-1.74, 1.84, 12.41], [-5.74, 4.33, 12.85], [-2.49, 3.58, 13.22], [-4.01, 2.24, 13.66], [0.0, 5.59, 14.09], [1.74, 4.85, 14.47], [-1.74, 2.64, 14.9], [-4.99, 1.89, 15.28], [-0.98, 5.25, 15.71], [-2.49, 3.9, 16.14], [-4.23, 3.16, 16.52], [-0.76, 0.95, 16.96], [0.0, 4.91, 17.33], [-6.5, 3.56, 17.77], [-4.99, 2.22, 18.2], [-3.25, 1.47, 18.58], [-4.23, 3.96, 19.01], [-2.49, 3.22, 19.38], [-3.5, 6.55, 19.77], [0.01, 5.21, 20.25], [-6.71, 4.46, 20.66], [-3.23, 2.22, 21.12], [-2.49, 6.19, 21.29], [1.07, 4.86, 21.86], [-2.46, 3.48, 22.4], [-5.73, 2.65, 22.55], [-1.58, 5.09, 23.3], [-4.67, 4.84, 23.66], [-3.64, 3.26, 24.07], [-4.88, 1.89, 24.08], [-1.59, 1.21, 24.8], [-2.27, 2.94, 45.27], [-1.02, 5.28, 44.51], [-2.27, 2.94, 43.77], [-1.02, 5.3, 41.86], [-2.27, 2.94, 41.12], [-1.02, 5.3, 40.38], [-2.27, 2.94, 38.45], [-1.02, 5.3, 37.7], [-2.27, 2.95, 36.96], [-1.02, 5.29, 35.02], [-2.27, 2.95, 34.28], [-1.02, 5.3, 33.53], [-2.27, 2.94, 31.6], [-1.02, 5.26, 30.71], [-2.24, 2.91, 30.1], [-1.01, 5.24, 27.92], [-2.48, 2.92, 26.87], [-1.26, 5.22, 26.46], [-6.76, 5.76, 45.27], [-8.0, 3.4, 44.51], [-6.76, 5.76, 43.77], [-8.0, 3.42, 41.86], [-6.75, 5.76, 41.12], [-8.0, 3.42, 40.38], [-6.75, 5.76, 38.45], [-8.0, 3.42, 37.7], [-6.75, 5.77, 36.96], [-8.0, 3.41, 35.02], [-6.75, 5.76, 34.28], [-8.0, 3.42, 33.53], [-6.75, 5.76, 31.6], [-8.0, 3.4, 30.87], [-6.76, 5.75, 30.13], [-8.01, 3.36, 28.34], [-6.78, 5.73, 27.54], [-8.03, 3.36, 26.86], [-3.27, 6.7, 45.27], [-4.51, 4.34, 44.51], [-3.27, 6.7, 43.77], [-4.51, 4.36, 41.86], [-3.26, 6.7, 41.12], [-4.51, 4.36, 40.38], [-3.26, 6.7, 38.45], [-4.51, 4.36, 37.7], [-3.26, 6.7, 36.96], [-4.51, 4.35, 35.02], [-3.26, 6.7, 34.28], [-4.51, 4.36, 33.53], [-3.26, 6.7, 31.6], [-4.5, 4.29, 30.83], [-3.29, 6.65, 30.12], [-4.59, 4.14, 28.22], [-3.41, 6.54, 27.47], [-4.8, 4.19, 26.76], [1.22, 3.88, 45.27], [-0.02, 1.52, 44.51], [1.22, 3.88, 43.77], [-0.03, 1.54, 41.86], [1.22, 3.88, 41.12], [-0.02, 1.54, 40.38], [1.22, 3.88, 38.45], [-0.02, 1.54, 37.7], [1.22, 3.89, 36.96], [-0.02, 1.54, 35.02], [1.22, 3.89, 34.28], [-0.02, 1.54, 33.53], [1.22, 3.88, 31.6], [-0.03, 1.56, 30.86], [1.22, 3.9, 30.11], [-0.05, 1.75, 27.35], [1.35, 4.02, 26.89], [0.74, 1.55, 26.11], [-10.25, 4.82, 45.27], [-9.0, 7.16, 44.51], [-10.25, 4.82, 43.77], [-9.0, 7.18, 41.86], [-10.24, 4.82, 41.12], [-9.0, 7.18, 40.38], [-10.24, 4.82, 38.45], [-9.0, 7.17, 37.7], [-10.24, 4.83, 36.96], [-9.0, 7.17, 35.02], [-10.24, 4.82, 34.28], [-9.0, 7.18, 33.53], [-10.24, 4.82, 31.6], [-9.0, 7.22, 30.83], [-10.25, 4.9, 30.13], [-8.99, 7.45, 28.3], [-10.05, 4.92, 27.49], [-8.79, 7.38, 26.84]], "relaxed_positions_A": [[-8.93, 4.53, 6.57], [-7.42, 3.93, 7.32], [-8.68, 7.26, 7.42], [-4.69, 5.67, 7.78], [-6.52, 5.42, 8.06], [-8.26, 3.15, 8.88], [-7.45, 7.02, 8.98], [-3.9, 5.65, 9.54], [-7.48, 4.29, 10.13], [-8.22, 8.27, 10.32], [-6.7, 6.02, 10.78], [-4.98, 5.3, 11.14], [-8.49, 3.94, 11.66], [-7.48, 7.28, 12.03], [-4.23, 6.54, 12.41], [-10.73, 4.33, 12.85], [-7.48, 3.58, 13.22], [-6.5, 6.94, 13.66], [-4.99, 5.59, 14.09], [-3.25, 4.85, 14.47], [-6.72, 2.64, 14.9], [-7.48, 6.59, 15.28], [-5.97, 5.25, 15.71], [-7.48, 3.9, 16.14], [-6.72, 7.86, 16.52], [-3.25, 5.65, 16.96], [-4.99, 4.91, 17.33], [-8.99, 8.26, 17.77], [-7.48, 6.92, 18.2], [-5.74, 6.17, 18.58], [-9.21, 3.96, 19.01], [-7.47, 3.21, 19.41], [-8.49, 6.56, 19.76], [-4.97, 5.19, 20.28], [-11.71, 4.48, 20.65], [-5.73, 6.91, 21.13], [-7.49, 6.18, 21.29], [-3.93, 4.85, 21.88], [-7.43, 3.42, 22.48], [-8.3, 7.34, 22.54], [-6.57, 5.04, 23.36], [-9.74, 4.73, 23.54], [-6.23, 7.87, 23.98], [-7.51, 6.53, 24.06], [-4.06, 6.06, 24.74], [1.04, 4.53, 6.57], [-9.92, 8.63, 7.32], [-1.2, 2.56, 7.42], [-9.67, 5.67, 7.78], [-11.5, 5.42, 8.06], [-10.76, 7.85, 8.88], [0.03, 2.32, 8.98], [-8.88, 5.65, 9.54], [-9.98, 8.99, 10.13], [-0.74, 3.58, 10.32], [-11.69, 6.02, 10.78], [-9.96, 5.3, 11.14], [1.49, 3.94, 11.66], [0.0, 2.58, 12.03], [-9.21, 6.54, 12.41], [-0.76, 4.33, 12.85], [-9.97, 8.28, 13.22], [0.98, 2.24, 13.66], [-9.97, 5.59, 14.09], [-8.23, 4.85, 14.47], [-9.21, 7.34, 14.9], [0.0, 1.89, 15.28], [-10.95, 5.25, 15.71], [-9.97, 8.6, 16.14], [0.76, 3.16, 16.52], [-8.23, 5.65, 16.96], [-9.97, 4.91, 17.33], [-1.51, 3.56, 17.77], [0.0, 2.22, 18.2], [-10.73, 6.17, 18.58], [0.76, 3.96, 19.01], [-9.97, 7.92, 19.4], [-0.99, 1.87, 19.78], [-9.99, 5.2, 20.27], [-1.72, 4.47, 20.62], [-10.73, 6.93, 21.11], [-0.03, 1.53, 21.36], [-8.9, 4.83, 21.84], [-9.99, 8.18, 22.42], [-0.79, 2.67, 22.65], [-11.56, 5.08, 23.32], [0.2, 4.77, 23.54], [1.3, 3.26, 23.99], [0.08, 1.81, 24.28], [-8.99, 5.83, 24.79], [-3.95, 4.53, 6.57], [-2.44, 3.93, 7.32], [-6.19, 2.56, 7.42], [-2.19, 0.97, 7.78], [-1.53, 5.42, 8.06], [-3.28, 3.15, 8.88], [-4.96, 2.32, 8.98], [-1.4, 0.95, 9.54], [-2.5, 4.29, 10.13], [-5.72, 3.58, 10.32], [-1.72, 6.02, 10.78], [0.01, 5.3, 11.14], [-3.5, 3.94, 11.66], [-4.99, 2.58, 12.03], [-1.74, 1.84, 12.41], [-5.74, 4.33, 12.85], [-2.49, 3.58, 13.22], [-4.01, 2.24, 13.66], [0.0, 5.59, 14.09], [1.74, 4.85, 14.47], [-1.74, 2.64, 14.9], [-4.99, 1.89, 15.28], [-0.98, 5.25, 15.71], [-2.49, 3.9, 16.14], [-4.23, 3.16, 16.52], [-0.76, 0.95, 16.96], [0.0, 4.91, 17.33], [-6.5, 3.56, 17.77], [-4.99, 2.22, 18.2], [-3.25, 1.47, 18.58], [-4.23, 3.96, 19.01], [-2.49, 3.22, 19.39], [-3.49, 6.56, 19.79], [-0.0, 5.21, 20.25], [-6.7, 4.47, 20.64], [-3.23, 2.24, 21.1], [-2.49, 6.19, 21.36], [1.05, 4.87, 21.85], [-2.49, 3.47, 22.41], [-5.71, 2.68, 22.6], [-1.61, 5.13, 23.19], [-4.73, 4.79, 23.62], [-3.65, 3.26, 24.04], [-4.86, 1.81, 24.24], [-1.59, 1.21, 24.77], [-2.29, 2.99, 45.21], [-1.04, 5.34, 44.45], [-2.29, 3.0, 43.72], [-1.04, 5.35, 41.81], [-2.29, 3.0, 41.06], [-1.04, 5.35, 40.33], [-2.28, 3.0, 38.39], [-1.04, 5.35, 37.65], [-2.28, 3.0, 36.9], [-1.04, 5.35, 34.97], [-2.28, 3.0, 34.22], [-1.04, 5.35, 33.48], [-2.28, 3.0, 31.54], [-1.04, 5.34, 30.82], [-2.26, 2.98, 30.05], [-1.08, 5.41, 27.29], [-2.49, 3.07, 26.67], [-1.53, 5.39, 25.86], [-6.78, 5.81, 45.21], [-8.02, 3.46, 44.45], [-6.78, 5.82, 43.72], [-8.02, 3.47, 41.81], [-6.77, 5.82, 41.06], [-8.02, 3.47, 40.33], [-6.77, 5.82, 38.39], [-8.02, 3.47, 37.65], [-6.77, 5.82, 36.9], [-8.02, 3.47, 34.97], [-6.77, 5.82, 34.22], [-8.02, 3.47, 33.48], [-6.77, 5.82, 31.54], [-8.02, 3.47, 30.83], [-6.78, 5.81, 30.07], [-8.02, 3.44, 28.27], [-6.79, 5.8, 27.5], [-8.05, 3.44, 26.79], [-3.29, 6.75, 45.21], [-4.53, 4.4, 44.45], [-3.29, 6.76, 43.72], [-4.53, 4.41, 41.81], [-3.28, 6.76, 41.06], [-4.53, 4.41, 40.33], [-3.28, 6.76, 38.39], [-4.53, 4.41, 37.65], [-3.28, 6.76, 36.9], [-4.53, 4.41, 34.97], [-3.28, 6.76, 34.22], [-4.53, 4.41, 33.48], [-3.28, 6.76, 31.54], [-4.54, 4.36, 30.77], [-3.28, 6.68, 30.07], [-4.59, 4.16, 28.13], [-3.48, 6.63, 27.43], [-4.82, 4.24, 26.67], [1.2, 3.93, 45.21], [-0.04, 1.58, 44.45], [1.2, 3.94, 43.72], [-0.04, 1.59, 41.81], [1.2, 3.94, 41.06], [-0.04, 1.59, 40.33], [1.2, 3.94, 38.39], [-0.04, 1.59, 37.65], [1.21, 3.94, 36.9], [-0.04, 1.59, 34.97], [1.21, 3.94, 34.22], [-0.04, 1.59, 33.48], [1.2, 3.94, 31.54], [-0.04, 1.62, 30.82], [1.17, 3.99, 30.05], [-0.11, 1.84, 27.35], [1.39, 4.06, 26.95], [0.7, 1.67, 26.12], [-10.27, 4.87, 45.21], [-9.02, 7.22, 44.45], [-10.27, 4.88, 43.72], [-9.02, 7.23, 41.81], [-10.26, 4.88, 41.06], [-9.01, 7.23, 40.33], [-10.26, 4.88, 38.39], [-9.01, 7.23, 37.65], [-10.26, 4.88, 36.9], [-9.02, 7.23, 34.97], [-10.26, 4.88, 34.22], [-9.01, 7.23, 33.48], [-10.26, 4.88, 31.54], [-9.01, 7.28, 30.79], [-10.26, 4.97, 30.07], [-8.99, 7.53, 28.22], [-10.05, 4.99, 27.44], [-8.8, 7.42, 26.75]], "largest_force_eV_per_A": 0.091}, "run_times": ["structure search with the learned potential PET-MAD and D3 (225 atoms): 920 s on 16 vCPUs (AMD EPYC).", "r²SCAN+rVV10 potentials and edges of a bulk crystal in our DFT code, 2 runs (3 to 10 atoms): 4 to 5 s each on 16 vCPUs (AMD EPYC, Intel Xeon).", "HSE06 band edges of a bulk crystal in our DFT code, 2 runs (3 to 10 atoms): 7 to 8 s each on 16 vCPUs (AMD EPYC).", "r²SCAN+rVV10 relaxation of a slab in our DFT code, 3 runs (90 to 225 atoms): 82 to 1,663 s each on 16 vCPUs (AMD EPYC, Intel Xeon).", "r²SCAN+rVV10 single point of a slab in our DFT code, 3 runs (90 to 225 atoms): 45 to 264 s each on 16 vCPUs (AMD EPYC, Intel Xeon)."]}